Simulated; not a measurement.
{"property": "how strain changes a point defect's energies", "host": "anatase TiO2", "formula": "TiO2", "defect": "Sn on a site of Ti", "symbol": "Sn_Ti", "method": "Plane-wave PAW DFT, in a supercell of 162 sites with one k-point away from Γ, Gaussian smearing of 0.01 eV and no symmetry, at 0 K and without vibrations, dispersion or spin–orbit coupling. Each charge starts from its own lowest site, structure and spin, which a search of many sites, rebonded shapes and random moves had found in r²SCAN and HSE06, without strain. HSE06 relaxed the atoms to 0.005 eV/Å without strain, and to 0.01 at each strain of the series. DD-r²SCAN and r²SCAN each moved the atoms again, without strain. Each method has its own lattice and elastic constants, and its cutoff's middle is 510 eV in HSE06, 570 eV in DD-r²SCAN and 570 eV in r²SCAN. DD-r²SCAN is a dielectric-dependent global hybrid on r²SCAN, whose 16.6% of exact exchange is the inverse of r²SCAN's optical permittivity. Each relaxed cell was searched for lower electronic states, with an open shell's net spin held. A strained one starts from the unstrained structure and magnetic order, so another form may come lower under strain. Dipoles come from the stress less the perfect supercell's, averaged over the defect's own symmetry. Charged formation energies have Kumagai and Oba's correction, with r²SCAN's static permittivity and its slope in the strain. Their dipoles take the band edge's own slope, in place of the program's estimated offset.", "known_error": "Against measurements, and as a share of their mean size, HSE06 missed the volumes of 12 dopants in Si, Ge, GaAs and diamond by 20% on average, the pressure shifts of 16 levels in Si, Ge, GaAs and InP by 19%, and the traceless dipoles of 6 defects in Si and diamond by 26%, with every clear sign right. Most of those levels' shifts are largely the band's own. No other host was checked, and so no oxide or nitride.", "definitions": "Strain and stress are positive in tension. The conventional cell's a lies along x and its b in the plane of x and y, and tensors are listed as xx, yy, zz, yz, xz and xy. The elastic dipole is minus the formation energy's slope in the strain, with the atoms' chemical potentials fixed. The relaxation volume is that energy's slope in the pressure, where 1 Å³ is 6.24 meV/GPa. It's the crystal's change of volume at a fixed number of sites. An atom's listed neighbours are only its nearest, and may leave out bonds that are over about a tenth longer. A charged defect's values depend on where its electrons go, and have the Fermi level tied to the valence band's top unless they name the conduction band. Where a strain splits either edge, dipoles and slopes take its mean, while the series takes the highest valence state and the lowest conduction one. Under biaxial strain the crystal is a film on the named plane with a free face, and under uniaxial stress a bar along the named direction with free sides, both by linear elasticity. Slopes are for the printed orientation under each equivalent plane or direction. The series takes at each sign the one that lowers the energy most, as if the defect could turn. Each charge is oriented and turned by itself, so the difference of two charges' printed slopes needn't be a level's. The values hold only for the printed form and its copies under the host's symmetry. Any form on an unlike site or along an unlike bond wasn't strained, though it can lie close in energy and have slopes of the other sign.", "notes": ["This host's static permittivity grows quickly under tension, and its inverse is extrapolated linearly, so charged states' values there are less sure.", "All the methods share a supercell and k-point that needn't have the host's symmetry. Where an unpaired electron has nearly equal orbitals to choose from, that can pick one or turn the dipole."], "host_crystal": {"space_group": "I4_1/amd", "a_b_c_Å": {"HSE06": [3.759, 3.759, 9.586], "DD-r²SCAN": [3.758, 3.758, 9.541], "r²SCAN": [3.777, 3.777, 9.581]}, "volume_per_atom_Å3": {"HSE06": 11.29, "DD-r²SCAN": 11.23, "r²SCAN": 11.39}, "bulk_modulus_GPa": {"HSE06": 201, "DD-r²SCAN": 204, "r²SCAN": 189}, "elastic_constants_in_HSE06_GPa": {"C11": 371, "C12": 164, "C13": 159, "C33": 227, "C44": 53, "C66": 67}, "band_gap_eV": {"HSE06": 3.71, "DD-r²SCAN": 4.0, "r²SCAN": 2.52}, "gap_under_pressure_meV_per_GPa": {"HSE06": -1.3, "DD-r²SCAN": -1.5, "r²SCAN": -3.4}, "dipole_to_add_per_unit_charge_for_the_conduction_band_in_HSE06_eV": [3.4, 3.4, -2.6, 0.0, 0.0, 0.0]}, "states": [{"charge": 1, "net_spin_μB": 1, "structure_in_HSE06": {"point_group_within_0.04_Å": "mm2", "in_words": "One Sn has 5 O at 1.99 to 2.04 Å and 1 O at 2.19 Å, and lies on a site of Ti, which in the perfect crystal has 6 neighbours at a mean 1.94 Å. The largest moments, in μB, are 0.81 on O.", "nearest_atoms_Å": ["Sn 0.00 0.00 0.00", "O 0.00 -1.95 -0.44", "O 0.00 1.95 -0.44", "O 1.94 0.00 0.53", "O -1.94 0.00 0.53", "O 0.00 0.00 -2.04", "O 0.00 0.00 2.19"]}, "Bader_charges_and_volumes_in_HSE06": "Sn +2.65 e and 9.9 Å³; the perfect host's O -1.23 e and 13.6 Å³; the perfect host's Ti +2.45 e and 6.8 Å³", "elastic_dipole_eV": {"HSE06": [14.2, 8.3, 10.7, 0.0, 0.0, 0.0], "DD-r²SCAN": [14.2, 8.0, 10.3, 0.0, 0.0, 0.0], "r²SCAN": [12.4, 8.0, 9.8, 0.0, 0.0, 0.0]}, "relaxation_volume_Å3": {"HSE06": 8.7, "DD-r²SCAN": 8.3, "r²SCAN": 8.4}, "relaxation_volume_with_the_Fermi_level_at_the_conduction_band_Å3": {"HSE06": 8.5, "DD-r²SCAN": 8.1, "r²SCAN": 7.9}, "slopes_of_the_formation_energy": {"meV_per_%_of_biaxial_strain": {"(0 0 1)": {"HSE06": -76, "DD-r²SCAN": -77, "r²SCAN": -61}}, "meV_per_%_of_strain_under_uniaxial_stress": {"[1 0 0]": {"HSE06": -66, "DD-r²SCAN": -68, "r²SCAN": -51}, "[0 1 0]": {"HSE06": 5, "DD-r²SCAN": 6, "r²SCAN": 2}}}}, {"charge": 0, "net_spin_μB": 0, "structure_in_HSE06": {"point_group_within_0.1_Å": "-42m", "in_words": "One Sn has 6 O at 2.01 to 2.05 Å, and lies on a site of Ti, which in the perfect crystal has 6 neighbours at a mean 1.94 Å.", "nearest_atoms_Å": ["Sn 0.00 0.00 0.00", "O 1.95 0.00 0.47", "O 0.00 -1.95 -0.47", "O -1.95 0.00 0.47", "O 0.00 1.95 -0.47", "O 0.00 0.00 -2.05", "O 0.00 0.00 2.05"]}, "Bader_charges_and_volumes_in_HSE06": "Sn +2.66 e and 9.6 Å³", "elastic_dipole_eV": {"HSE06": [9.3, 9.3, 9.2, 0.0, 0.0, 0.0], "DD-r²SCAN": [9.1, 9.1, 9.0, 0.0, 0.0, 0.0], "r²SCAN": [9.0, 9.0, 8.8, 0.0, 0.0, 0.0]}, "relaxation_volume_Å3": {"HSE06": 7.4, "DD-r²SCAN": 7.1, "r²SCAN": 7.5}, "slopes_of_the_formation_energy": {"meV_per_%_of_biaxial_strain": {"(0 0 1)": {"HSE06": -57, "DD-r²SCAN": -57, "r²SCAN": -51}}, "meV_per_%_of_strain_under_uniaxial_stress": {"[1 0 0], [0 1 0]": {"HSE06": -23, "DD-r²SCAN": -23, "r²SCAN": -21}}}}], "levels": [{"transition": "(+1/0)", "notes": ["In r²SCAN it lies outside the gap."], "above_the_valence_band_eV": {"HSE06": 0.6, "DD-r²SCAN": 0.78, "r²SCAN": -0.03}, "growth_of_its_distance_from_the_valence_band_meV_per_GPa": {"HSE06": -8, "DD-r²SCAN": -8, "r²SCAN": -6}, "growth_of_its_distance_from_the_conduction_band_meV_per_GPa": {"HSE06": 7, "DD-r²SCAN": 6, "r²SCAN": 2}}], "agreement_of_the_methods": "Each of the defect's volumes and slopes has 3 methods. Of the 9 that aren't close to zero, they agree on every sign, and their range is a median 9% of the largest size. They agree on the order of the charges' volumes.", "series_in_HSE06": {"hydrostatic_pressure": {"volume_change_%": [-1.5, 0.0, 1.5], "pressure_GPa": [3.09, 0.0, -2.93], "band_gap_eV": [3.703, 3.708, 3.711], "charge_+1": {"change_in_formation_energy_meV": [163, 0, -163], "the_same_at_the_conduction_band_meV": [159, 0, -160], "mean_distance_from_Sn_to_its_6_nearest_O_Å": [2.032, 2.041, 2.05]}, "charge_0": {"change_in_formation_energy_meV": [141, 0, -137], "mean_distance_from_Sn_to_its_6_nearest_O_Å": [2.013, 2.022, 2.03]}, "(+1/0)_above_the_valence_band_eV": [0.575, 0.598, 0.624]}, "biaxial_strain_on_(0 0 1)": {"strain_%": [-2.0, -1.0, 0.0, 1.0, 2.0], "stress_GPa": [-6.25, -3.12, 0.0, 3.17, 6.36], "volume_change_per_unit_strain": 0.6, "band_gap_eV": [3.934, 3.819, 3.708, 3.61, 3.522], "rise_of_the_valence_top_beyond_its_mean_slope_meV": [-16, -7, 0, -5, -17], "charge_+1": {"change_in_formation_energy_meV": [143, 71, 0, -78, -162], "the_same_at_the_conduction_band_meV": [369, 182, 0, -176, -348], "mean_distance_from_Sn_to_its_6_nearest_O_Å": [2.035, 2.038, 2.041, 2.045, 2.049]}, "charge_0": {"change_in_formation_energy_meV": [126, 60, 0, -54, -103], "mean_distance_from_Sn_to_its_6_nearest_O_Å": [2.013, 2.017, 2.022, 2.027, 2.032]}, "(+1/0)_above_the_valence_band_eV": [0.581, 0.587, 0.598, 0.623, 0.657]}, "uniaxial_stress_along_[1 0 0]_unless_another_is_named": {"strain_%": [-1.0, 0.0, 1.0], "stress_GPa": [-2.52, 0.0, 2.47], "volume_change_per_unit_strain": 0.24, "band_gap_eV": [3.755, 3.708, 3.671], "rise_of_the_valence_top_beyond_its_mean_slope_meV": [-5, 0, -3], "charge_+1": {"direction": ["[0 1 0]", null, "[1 0 0]"], "change_in_formation_energy_meV": [-5, 0, -66], "the_same_at_the_conduction_band_meV": [42, 0, -103], "mean_distance_from_Sn_to_its_6_nearest_O_Å": [2.039, 2.041, 2.042]}, "charge_0": {"change_in_formation_energy_meV": [26, 0, -19], "mean_distance_from_Sn_to_its_6_nearest_O_Å": [2.02, 2.022, 2.024]}, "(+1/0)_above_the_valence_band_eV": [0.629, 0.598, 0.645]}}, "run_times": ["HSE06 relaxation and search for lower states of the perfect supercell, in the DFT code (162 atoms): 39 s on one H200.", "HSE06 relaxation and search for lower states, in the DFT code, 2 runs (162 atoms): 1,788 to 2,385 s each on 16 vCPUs (AMD EPYC 9755, Intel Xeon 6975P-C).", "HSE06 relaxations and searches for lower states under strain of the perfect supercell, in the DFT code, 3 runs (162 atoms): 61 to 113 s each on one H200.", "HSE06 relaxations and searches for lower states under strain of the perfect supercell, in the DFT code (162 atoms): 71 s on one H100.", "HSE06 relaxations and searches for lower states under strain, in the DFT code, 2 runs (162 atoms): 9,277 to 16,746 s each on 16 vCPUs (AMD EPYC, Intel Xeon).", "DD-r²SCAN relaxation and search for lower states of the perfect supercell, in the DFT code (162 atoms): 51 s on one H200.", "DD-r²SCAN relaxation and search for lower states, in the DFT code, 2 runs (162 atoms): 54 to 68 s each on one H100.", "r²SCAN relaxation and search for lower states of the perfect supercell, in the DFT code (162 atoms): 199 s on 8 vCPUs (AMD EPYC).", "r²SCAN relaxation and search for lower states, in the DFT code, 2 runs (162 atoms): 344 to 387 s each on 8 vCPUs (AMD EPYC, Intel Xeon)."]}